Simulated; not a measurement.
{"title": "Diffusion of Pd through NiSi₂, as an interstitial", "series": ["Guests in NiSi₂, between the sites", "Pd in silicides, between the sites"], "method": "Plane-wave PAW DFT in our DFT code, in a neutral periodic cell of the ideal crystal, of fixed size, at 0 K, with no zero-point energy or spin–orbit coupling. The learned potential PET-MAD-S 1.6 proposed starting structures, and gives none of the values. r²SCAN relaxed them with quicker settings: a 2×2×2 k-mesh, a smearing of 0.2 eV, coarser grids, larger cores for a host's late metals, and plane waves that fade out around 390 eV. r²SCAN's energies are single points at those structures, on a 5×5×5 mesh (interpolated from a coarser one) with that cutoff at 510 eV and a search for lower electronic and magnetic states, and are extrapolated from a smearing of 0.1 eV to none. PBEsol, RPBE and optB86b-vdW gave single points on the coarse mesh, with spin only where r²SCAN has moments and with those structures stretched to each one's own lattice, and take r²SCAN's correction for the mesh.", "search": "The potential found 14 forms and tried 84 paths between them. r²SCAN then made 27 relaxations, screened the saddles that could matter by single points, and made 6 climbing-image elastic bands, from bent starts. No saddle's vibrations were calculated. The search lets the guest push out a host atom that stays near, but adds no other defect to the ideal crystal. This is diffusion through the perfect lattice, while in a real film grain boundaries are often much faster.", "definitions": "The migration barrier is the highest saddle of the lowest path found on which the guest can travel without end, over the defect's lowest form. The highest saddle over the guest's own element is the solution energy plus the barrier. The guest comes from face-centred cubic Pd. A relaxation volume is by how much the defect would swell a free crystal, and directions are on the conventional cell's three axes.", "known_errors": "Interstitials' barriers in compounds haven't been checked against measurements. In tests, a final mesh 1.6 times as dense moved 9 barriers by 0.01 eV on average (0.4% of their size, and 0.03 eV at most), and 21 vacancies' formation energies by 0.03 eV on average (1.4% of their size, and 0.13 eV at most). Cells of twice the size moved 14 barriers by 0.09 eV on average (3.0% of their size, and 0.39 eV at most), and 12 vacancies' formation energies by 0.07 eV on average (2.3% of their size, and 0.29 eV at most). VASP in our DFT code's place moved 7 barriers by 0.01 eV on average (0.3% of their size, and 0.02 eV at most), and 4 vacancies' formation energies by 0.01 eV on average (0.3% of their size, and 0.02 eV at most). The search can miss a lower path or form. Of 53 routes that a test searched again, twice as hard and with other potentials, 4 ended with a saddle or a resting form over 0.1 eV lower, and 2 with one that much higher, by up to 23% of the barrier. ", "host": {"name": "NiSi₂", "structure": "fluorite", "space_group": "Fm-3m (225)", "r²SCAN lattice constants, Å": [5.386, 5.386, 5.386], "r²SCAN bulk modulus, GPa": 161, "supercell": "192 sites, at least 15.23 Å from their images", "formation energy, eV per atom": {"r²SCAN": -0.35, "PBEsol": -0.45, "RPBE": -0.31, "optB86b-vdW": -0.33}, "r²SCAN mean Bader charges, e": {"Ni": -0.97, "Si": 0.49}, "r²SCAN chemical potentials, in eV from the pure elements'": {"Ni-rich (where Si vacancies cost nothing)": {"Ni": -0.71, "Si": -0.17}, "Si-rich": {"Ni": -1.05, "Si": 0.0}}}, "values": {"migration barrier, eV": {"r²SCAN": 1.59, "PBEsol": 1.56, "RPBE": 1.4, "optB86b-vdW": 1.44}, "solution energy, eV": {"r²SCAN": 1.78, "PBEsol": 1.3, "RPBE": 1.36, "optB86b-vdW": 1.44}, "highest saddle over the guest's own element, eV": {"r²SCAN": 3.36, "PBEsol": 2.86, "RPBE": 2.76, "optB86b-vdW": 2.88}, "directions": "That barrier is for travel in all three dimensions.", "agreement": "r²SCAN, PBEsol, RPBE and optB86b-vdW put the migration barrier from 1.40 to 1.59 eV, a spread of 12% of r²SCAN's value."}, "rates": {"about": "Each is log₁₀ of a rate in s⁻¹, as ν exp(−E/kT) with that functional's energy. ν is 3.1 THz, the frequency in a sine-shaped well of the limiting hop's r²SCAN height, length and mass. That leaves out the entropy and the number of equivalent hops, which can add two or more decades, and an error of 0.1 eV is 0.75 decades at 400 °C.", "one interstitial's passages over the highest saddle": {"100 °C": {"r²SCAN": -8.9, "PBEsol": -8.5, "RPBE": -6.3, "optB86b-vdW": -7.0}, "400 °C": {"r²SCAN": 0.6, "PBEsol": 0.8, "RPBE": 2.1, "optB86b-vdW": 1.7}, "800 °C": {"r²SCAN": 5.0, "PBEsol": 5.2, "RPBE": 5.9, "optB86b-vdW": 5.7}}}, "the lowest form, in r²SCAN": {"form": "The guest is on a site of Ni, 0.03 Å from its centre. An atom of Ni (2.7 Å from the guest) lies off the sites, 2.41 Å from an atom of Si.", "guest's nearest atoms' distances, Å": {"Si": [2.43, 2.43, 2.43, 2.43, 2.49, 2.49, 2.49, 2.49], "Ni": [2.73]}, "guest's Bader charge, e": -1.3, "guest's Bader volume, Å³": 18.1, "guest's moment, μB": 0.0, "relaxation volume, Å³": 15.3, "atoms around the guest (x y z from it, Å)": "Si -1.37 -1.42 -1.42; Si -1.37 -1.42 1.42; Si -1.37 1.42 -1.42; Si -1.37 1.42 1.42; Si 1.41 1.45 1.45; Si 1.41 -1.45 1.45; Si 1.41 -1.45 -1.45; Si 1.41 1.45 -1.45; Ni 2.73 0.00 0.00"}, "the highest saddle, in r²SCAN": {"on a hop in which": "the guest moves 2.25 Å and an atom of Si moves 1.9 Å", "guest's nearest atoms' distances, Å": {"Si": [2.3, 2.32, 2.32, 2.41, 2.89, 2.93, 2.93], "Ni": [2.46, 2.5, 2.5]}, "guest's Bader charge, e": -0.89, "guest's Bader volume, Å³": 16.4, "guest's moment, μB": 0.0, "relaxation volume, Å³": 18.5, "atoms around the guest (x y z from it, Å)": "Si 0.11 -1.62 -1.62; Si -0.77 -0.81 2.04; Si -0.77 2.04 -0.81; Si 2.18 -0.73 -0.73; Ni -2.24 0.72 0.72; Ni 0.73 -2.28 0.70; Ni 0.73 0.70 -2.28; Si -0.73 1.97 1.97; Si 2.02 1.97 -0.77; Si 2.02 -0.77 1.97; Si 1.98 1.95 1.95; Ni 0.64 3.31 0.59; Ni 0.64 0.59 3.31; Si -3.33 -0.73 -0.73"}, "path": {"about": "Energies here are r²SCAN's with the quicker settings, over form A, which is the lowest with the final ones. These hops can be repeated without end, and each round advances the guest by 3.81 Å along [1 1 0] on average.", "forms": {"A": {"energy, eV": 0.0, "form": "The guest is on a site of Ni, 0.03 Å from its centre. An atom of Ni (2.7 Å from the guest) lies off the sites, 2.41 Å from an atom of Si."}, "B": {"energy, eV": 0.28, "form": "The guest lies off the sites, 2.33 Å from the nearest."}, "C": {"energy, eV": 1.06, "form": "The guest is on a site of Si, 0.31 Å from its centre. An atom of Si lies off the sites, 2.26 Å from the guest."}}, "hops": [{"from": "B", "to": "C", "in which": "the guest moves 2.25 Å and an atom of Si moves 1.9 Å", "top, eV": 1.59}, {"from": "C", "to": "B", "in which": "the guest moves 2.25 Å and an atom of Si moves 1.9 Å", "top, eV": 1.59}]}, "run_times": ["r²SCAN relaxation of the perfect supercell, in our DFT code (192 atoms): 103 s on 16 vCPUs (AMD EPYC).", "r²SCAN single points at the full cutoff, on the fine mesh with a search for lower electronic states, and on the coarse mesh, in our DFT code, 3 runs (192 to 193 atoms): 66 to 109 s each on one H100.", "single points in PBEsol, RPBE, optB86b-vdW, in our DFT code, 2 runs (192 to 193 atoms): 13 to 26 s each on one H100.", "relaxations of a reference crystal or molecule in each functional, in our DFT code, 8 runs (1 to 8 atoms): 6 to 22 s each on 8 vCPUs (AMD EPYC, Intel Xeon).", "a search for forms and paths with the learned potential PET-MAD-S 1.6, which only proposes structures, 2 runs (193 atoms): 2,720 to 3,117 s each on 16 vCPUs (AMD EPYC, Intel Xeon).", "a stretch of the search for the lowest path, which is many r²SCAN relaxations and elastic bands, in our DFT code (193 atoms): 336 s on one H100."]}